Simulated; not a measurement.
{"property": "nucleation of a metal on a surface: a small cluster, flat against heaped", "metal": "Bi", "atoms": 5, "substrate": "monolayer 1T-PtSe₂", "series": ["Bi clusters on monolayer 1T-PtSe₂, by the number of atoms", "Clusters of 5 atoms on monolayer 1T-PtSe₂, by the metal", "Clusters of 5 Bi atoms, by the substrate"], "slab": "It's one free-standing layer. Its cell has 48 atoms.", "method": "Plane-wave PAW DFT, with a dipole correction, a 2×2 k-mesh and 0.03 eV of Gaussian smearing, from which the energies are extrapolated to none. r²SCAN+rVV10 (cutoff 570 eV) chose the structures. PBEsol (420 eV) and rev-vdW-DF2 (420 eV) relaxed those again wherever they give a value, with no wider search. Each of these has its own lattice constant. In the DFT code each final energy had a search for lower electronic states with collinear spins, which doesn't try every magnetic order. There is no spin–orbit, zero-point or thermal term, and no vibrations were calculated. The free atom is in each method's lowest state, which needn't be the real atom's.", "search": "The learned potentials PET-MAD-S v1.6.0 and PET-OMat-S v1.0.0 (with D3) and a third one relaxed 470 random, grown and altered starts, and any that split or came within 4.3 Å of its periodic image was dropped. r²SCAN+rVV10 at 450 eV on a 1×1 k-mesh shifted off Γ began to relax 16 of their low structures, and went on with 5, of which 2 had the full settings. A potential also chose some of the relaxations' steps, but every structure here ends on DFT's own forces (at most 0.06 eV/Å, or 0.08 in the other relaxed methods).", "definitions": "A cluster is heaped if an atom sits on top of others, or stands over 1.2 Å above one and clearly further from the slab, so an upright one counts. Any other is called flat, and can be tilted, puckered or even three-dimensional. Either may be a saddle. One under which a bond of the slab has parted counts apart, as reacted. Reactions, alloying and defects weren't searched for. But for their difference, the energies are of the lower of flat and heaped, and a positive binding is a gain.", "known_errors": "This method missed our own marks against measurements. In r²SCAN+rVV10, dimers' binding on metals had a median error of 47% (0.09 eV; always guessing the measured median gives 34%), too strong in 6 of 14, with the right sign in 10 of 11 changes over 0.1 eV. Lone atoms' binding, nearly all on metals, had a median error of 26% (0.53 eV; always guessing the measured median gives 15%), too strong in 21 of 26, with the right sign in 48 of 62 changes over 0.1 eV. Whether the flat cluster of six is the lower gave the observed wetting in 50 of 59 pairs, and wrongly said 'wets' in 9 and 'does not wet' in 0, while guessing that metals alone are wetted gets 50. No nitride, silica or passivated face was among these. A search of twice the effort from another seed, on 25 random pairs of this sort, ended over 0.1 eV lower for 8 of 129 structures and as much higher for 1 (by at most 1.2 eV, or 11% of that one's binding against free atoms). It found 6 forms that the first hadn't, and missed 3. With a denser mesh (and a metal one layer thicker) or a wider sheet, the binding per atom of 12 clusters of four against free atoms moved by at most 0.09 eV (2%). Heaped less flat moved by at most 0.11 eV (10% of its mean size), but for one case whose new search missed the lowest heap, by 2.0 eV.", "energies_eV": {"heaped less flat, for the whole cluster (positive if flat is lower)": {"r²SCAN+rVV10": -1.09, "PBEsol": -1.03, "rev-vdW-DF2": -0.9}, "binding per atom, against lone adatoms": {"r²SCAN+rVV10": 1.47, "PBEsol": 1.59, "rev-vdW-DF2": 1.52}, "binding of the last atom, against a lone adatom": {"r²SCAN+rVV10": 1.21, "PBEsol": 1.36, "rev-vdW-DF2": 1.28}, "binding per atom, against free atoms": {"r²SCAN+rVV10": 2.09, "PBEsol": 2.47, "rev-vdW-DF2": 2.37}, "binding against two clusters, of 3 and 2 atoms": {"r²SCAN+rVV10": 2.13, "PBEsol": 1.97, "rev-vdW-DF2": 1.8}}, "agreement_on_the_sign": {"heaped less flat, for the whole cluster (positive if flat is lower)": "all 3 methods agree", "binding per atom, against lone adatoms": "all 3 methods agree"}, "structures_in_r²SCAN+rVV10": {"surface_cell_ang": [[14.74, 0.0], [7.37, 12.76]], "flat": {"shape": "planar", "raised_atoms": 0, "distances_between_neighbours_ang": [2.87, 2.88, 2.9, 2.91, 2.92], "each_atom's_nearest_in_the_slab_ang": ["Se 3.28", "Se 3.33", "Se 3.40", "Se 3.61", "Se 3.35"], "heights_over_the_clean_slab's_highest_atom_but_H_ang": [3.01, 2.82, 3.16, 3.17, 3.16], "largest_move_of_a_slab_atom_but_H_ang": 0.08, "bader_charge_e": 0.45, "atoms'_Hirshfeld_moments_muB": [-0.1, -0.2, 0.3, 0.5, 0.2], "moment_of_the_cell_muB": 1.0, "highest_filled_and_lowest_empty_level_on_the_mesh_from_the_vacuum_eV": [-4.91, -4.66], "binding_within_the_cluster_lifted_off_and_frozen_eV": 8.0, "binding_of_that_frozen_cluster_to_the_slab_eV": 1.35, "distance_to_its_periodic_image_ang": 10.0, "atoms_from_its_middle_ang": ["Bi -0.71 -2.38 -0.05", "Bi 1.96 1.53 -0.24", "Bi -0.79 2.31 0.10", "Bi 2.00 -1.35 0.10", "Bi -2.45 -0.10 0.10"], "nearest_slab_atoms_ang": ["Se -1.75 -3.12 -3.08", "Se 1.96 3.29 -3.07", "Se -3.56 0.04 -3.06", "Se -1.70 3.27 -3.04", "Se 1.98 -3.13 -3.04", "Se 0.12 0.07 -3.03", "Se 3.83 0.06 -3.04"]}, "heaped": {"shape": "three-dimensional", "raised_atoms": 1, "distances_between_neighbours_ang": [2.98, 3.01, 3.01, 3.02, 3.02, 3.04, 3.04], "each_atom's_nearest_in_the_slab_ang": ["Se 3.82", "Se 2.89", "Se 5.67", "Se 3.66", "Se 3.83"], "heights_over_the_clean_slab's_highest_atom_but_H_ang": [3.43, 2.5, 5.62, 3.1, 3.43], "largest_move_of_a_slab_atom_but_H_ang": 0.12, "bader_charge_e": 0.5, "atoms'_Hirshfeld_moments_muB": [0.0, 0.3, 0.0, 0.0, 0.0], "moment_of_the_cell_muB": 1.0, "highest_filled_and_lowest_empty_level_on_the_mesh_from_the_vacuum_eV": [-4.35, -4.15], "binding_within_the_cluster_lifted_off_and_frozen_eV": 9.15, "binding_of_that_frozen_cluster_to_the_slab_eV": 1.3, "distance_to_its_periodic_image_ang": 10.7, "atoms_from_its_middle_ang": ["Bi 0.87 1.83 -0.19", "Bi -1.91 1.10 -1.12", "Bi 0.40 -0.23 2.01", "Bi 1.78 -1.03 -0.51", "Bi -1.14 -1.67 -0.19"], "nearest_slab_atoms_ang": ["Se -0.57 0.31 -3.56"]}}, "lone_adatom": {"binding_against_the_free_atom_eV": {"r²SCAN+rVV10": 0.62, "PBEsol": 0.88, "rev-vdW-DF2": 0.86}, "in_r²SCAN+rVV10": {"each_atom's_nearest_in_the_slab_ang": ["Se 3.07, Se 3.07, Se 3.10"], "heights_over_the_clean_slab's_highest_atom_but_H_ang": [2.29], "largest_move_of_a_slab_atom_but_H_ang": 0.05, "bader_charge_e": 0.34, "atoms'_Hirshfeld_moments_muB": [1.8], "moment_of_the_cell_muB": 3.0, "highest_filled_and_lowest_empty_level_on_the_mesh_from_the_vacuum_eV": [-4.98, -4.57]}}, "free_atom's_unpaired_electrons": {"r²SCAN+rVV10": 3.0, "PBEsol": 3.0, "rev-vdW-DF2": 3.0, "HSE06+D3(BJ)": 3.0}, "clean_slab_in_r²SCAN+rVV10": {"band_edges_from_the_vacuum_on_a_3x3_mesh_through_Gamma_eV": [-5.95, -4.36]}, "other_runs": "Those of the lone adatom, the clean slab and the other references are in this pair's record of two atoms, and each smaller cluster's in its own.", "run_times": ["relaxations with a learned potential, and not DFT, 5 runs (53 atoms): 2 to 15 s each on one shared H100.", "search for a cluster's structures on the learned potential PET-MAD-S v1.6.0 (53 atoms): 194 s on 8 vCPUs (Intel Xeon).", "search for a cluster's structures on the learned potential PET-OMat-S v1.0.0 (53 atoms): 197 s on 8 vCPUs (AMD EPYC).", "r²SCAN+rVV10 points of a first look at a cluster, in the DFT code, 6 runs (53 atoms): 11 to 12 s each on one H100.", "r²SCAN+rVV10 points of a first look at a cluster (first steps chosen on PET-MAD-S v1.6.0, corrected to them), in the DFT code, 5 runs (53 atoms): 18 to 21 s each on one H100.", "r²SCAN+rVV10 points of a first look at a cluster (first steps chosen on PET-OMat-S v1.0.0, corrected to them), in the DFT code, 5 runs (53 atoms): 17 to 20 s each on one H100.", "r²SCAN+rVV10 points that relax a cluster, in the DFT code, 4 runs (53 atoms): 14 to 24 s each on one H100.", "r²SCAN+rVV10 points that relax a cluster (first steps chosen on PET-MAD-S v1.6.0, corrected to them), in the DFT code (53 atoms): 25 s on one H100.", "r²SCAN+rVV10 points that relax a cluster, with the search for lower states, in the DFT code, 2 runs (53 atoms): 34 to 36 s each on one H100.", "PBEsol points that relax a cluster, with the search for lower states, in the DFT code, 2 runs (53 atoms): 25 to 32 s each on one H100.", "rev-vdW-DF2 points that relax a cluster, with the search for lower states, in the DFT code, 2 runs (53 atoms): 32 to 59 s each on one H100.", "r²SCAN+rVV10 single points of a cluster lifted off its slab, with the search for lower states, in the DFT code, 2 runs (5 atoms): 13 to 16 s each on one H100."]}